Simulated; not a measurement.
{"formula": "Mg3NbRh4", "space_group": "I4/mmm", "property": "orbital make-up of the electronic states", "method": {"name": "r²SCAN, with Löwdin's projections of the states", "program": "our DFT code", "known_error": "In our tests on 61 crystals, our DFT code and VASP agreed within 0.05 eV on a centre and 1 point on a share nine times in ten, but another choice of orbitals often changes a share by 10 to 60% of itself, and typically moves a centre by 0.1 eV, or by 0.3 for an early metal's d and 0.7 for a metal's p."}, "notes": ["Our DFT code projects the states on free atoms' orbitals, made orthogonal by Löwdin's method, and our own script averages over energy, so counts and shares are approximate.", "A shell's centre is the mean energy of the middle 80% of its filled states, over all its element's atoms, and its marks are the means around their 10% and 90% points. Its count includes its share of the bonds, so a formally empty shell has one too.", "Energies are from the Fermi level, and states are counted down to −12 eV, or −17 for Nb 4d. A shell may have gaps between its marks, so its centre is a mean and needn't be a level. Weight in a distant band can pull a mark far out, and the centre too.", "Densities of states are of both spins, and are converged to about 5%, except beside narrow peaks and in dips. Those at the Fermi level are averaged over about 0.1 eV, so beside a steep edge they take in its tail.", "The rest of the states lies in shells that aren't named, such as most elements' outer s, or in no orbital, as between the atoms. Most metals' empty p shells aren't projected on, so their neighbours' counts and shares take in part of that weight."], "caution": "The crystal's structure or ground state is in some doubt; see the notes after the results.", "structure": {"cell": {"a": 4.383, "c": 12.46}, "sites": [["Mg", "2a", 0, 0, 0], ["Mg", "4e", 0, 0, 0.2467], ["Nb", "2b", 0, 0, 0.5], ["Rh", "8g", 0, 0.5, 0.1222]], "relaxed_in": "r²SCAN", "starting_structure": "a guess, made by putting other elements into another crystal's structure, and relaxing or resizing it with learned potentials"}, "values": {"filled_shells": {"Nb 4d": {"electrons_per_atom": 4.1, "centre_eV": -3.28, "lower_mark_eV": -4.7, "upper_mark_eV": -0.9}, "Rh 4d": {"electrons_per_atom": 8.6, "centre_eV": -2.55, "lower_mark_eV": -4.2, "upper_mark_eV": -1.2}}, "states_at_the_fermi_level_per_eV_per_atom": 0.29, "mean_states_per_eV_per_atom_in_ranges_from_the_fermi_level": {"−1.5 to 0 eV": 0.7, "−0.3 to 0 eV": 0.35, "0 to 0.3 eV": 0.25, "0 to 1.5 eV": 0.51}, "shares_at_the_fermi_level_percent": {"Rh 4d": 39, "Nb 4d": 23, "the rest": 37}, "states_at_the_fermi_level_per_eV_per_atom_of_its_element": {"Nb 4d": 0.54, "Rh 4d": 0.23}}, "ground_state": {"method": "r²SCAN", "program": "our DFT code", "energy_above_hull_meV_per_atom": 0, "magnetic_order": "none"}, "notes_on_the_results": {"notes": ["Within 1.5 eV of the Fermi level the density of states, per eV and atom and averaged over about 0.1 eV, is highest (1.71) at the lower end of that range. Within 1.5 eV of the Fermi level it is lowest (0.21) at +0.40 eV.", "The remaining notes are on the crystal's structure and ground state.", "Learned potentials relaxed some other structures of this formula and put them higher, and DFT didn't calculate them, so one may still be lower."]}, "run_times": {"this_property": ["Our DFT code, r²SCAN single point with density of states (8 atoms, 9×9×9 k-mesh, 16×16×16 k-mesh for the density of states): 15 s on 16 vCPUs (AMD EPYC)."]}}